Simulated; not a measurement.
{"series": "added HX (2.8 per nm²), on a rearranged form of amorphous SiO₂ with OH", "what_changes": "the halogen X", "about": "These values are gathered from the members' own records, and the series may have further members that aren't given here. A pair of members is compared in the methods that have both. The methods disagree on it if two put it in opposite orders, each by more than any stated margin, and it's otherwise too close to tell if one is within that margin. Signs are counted likewise. A percentage is null where the mean size is within the margin. Agreement between methods doesn't show that they're right.", "quantities": [{"quantity": "the mean energy of HX(g) → HX(surface, split or whole), in eV", "methods_and_checks": ["r²SCAN+rVV10, on the lowest structures that a search on learned potentials and DFT's relaxations found. A mean or a change counts from the starting surface. RPBE, rev-vdW-DF2 and HSE06 are single points on the r²SCAN+rVV10 structures and lattice, and of those only rev-vdW-DF2 has dispersion. The cell keeps the untreated lattice, so a modified layer can be strained. Energies have no zero-point, thermal or spin–orbit terms, and none is a barrier. These values haven't been checked against measurements. The starting surface is a rearranged form, which a search with nothing added found below the surface as it was first made."], "members": [{"member": "F", "note": "Back bonds broken in the cell: 5. Added atoms that lie beneath a neighbour, other than H on N, O or a halogen: 0. Atoms other than H, N, O, S and halogens that lie over 1.2 Å from the starting places that they best match: 3 Si (up to 2.2 Å). Still whole: 0 of the 4 HF. New bonds among the surface's own atoms: 1 Si–O. These changes count from the rearranged start. Of the back bonds of the surface as it was first made it breaks fewer (3), so some may only undo that rearrangement. New bonds to the starting surface's terminal groups aren't counted, though those can take part. Formed, and still on the surface: 2 H₂O.", "r²SCAN+rVV10": -1.08, "RPBE": -0.69, "rev-vdW-DF2": -0.97, "HSE06": -0.89}, {"member": "Cl", "note": "Back bonds broken in the cell: 1. Added atoms that lie beneath a neighbour, other than H on N, O or a halogen: 0. Still whole: 1 of the 4 HCl. Formed, and still on the surface: 1 H₃O⁺.", "r²SCAN+rVV10": -0.56, "RPBE": -0.18, "rev-vdW-DF2": -0.51, "HSE06": -0.38}], "agreement": {"margin": 0.03, "all methods": {"on_each_member's_sign": {"agree": 2, "disagree": 0}, "on_each_pair's_order": {"agree": 1, "disagree": 0}}, "RPBE against r²SCAN+rVV10": {"on_each_member's_sign": {"agree": 2, "disagree": 0}, "on_each_pair's_order": {"agree": 1, "disagree": 0}, "mean_difference": 0.385, "mean_absolute_difference_as_percent_of_the_mean_size": 47.0, "mean_absolute_difference_in_changes_between_members_as_percent_of_their_mean_size": 1.9}, "rev-vdW-DF2 against r²SCAN+rVV10": {"on_each_member's_sign": {"agree": 2, "disagree": 0}, "on_each_pair's_order": {"agree": 1, "disagree": 0}, "mean_difference": 0.08, "mean_absolute_difference_as_percent_of_the_mean_size": 9.8, "mean_absolute_difference_in_changes_between_members_as_percent_of_their_mean_size": 11.5}, "HSE06 against r²SCAN+rVV10": {"on_each_member's_sign": {"agree": 2, "disagree": 0}, "on_each_pair's_order": {"agree": 1, "disagree": 0}, "mean_difference": 0.185, "mean_absolute_difference_as_percent_of_the_mean_size": 22.6, "mean_absolute_difference_in_changes_between_members_as_percent_of_their_mean_size": 1.9}}}, {"quantity": "the rise of the vacuum level over the slab's inside, in eV", "methods_and_checks": ["r²SCAN+rVV10, on the lowest structures that a search on learned potentials and DFT's relaxations found. A mean or a change counts from the starting surface. RPBE, rev-vdW-DF2 and HSE06 are single points on the r²SCAN+rVV10 structures and lattice, and of those only rev-vdW-DF2 has dispersion. The cell keeps the untreated lattice, so a modified layer can be strained. Energies have no zero-point, thermal or spin–orbit terms, and none is a barrier. These values haven't been checked against measurements. The starting surface is a rearranged form, which a search with nothing added found below the surface as it was first made. A rebuilt layer's shift of levels depends on the structure that its search ended in, which all the methods share. In 76 such layers a second search moved it by a mean 22% (0.24 eV) in r²SCAN+rVV10, and by up to 2 eV, with a change of sign. It moved 78 plain overlayers' shifts by a mean 4%, and seven of those by 0.05 to 0.5 eV."], "members": [{"member": "F", "r²SCAN+rVV10": 0.49, "RPBE": 0.47, "rev-vdW-DF2": 0.48, "HSE06": 0.5}, {"member": "Cl", "r²SCAN+rVV10": 0.72, "RPBE": 0.71, "rev-vdW-DF2": 0.7, "HSE06": 0.73}], "agreement": {"margin": 0.03, "all methods": {"on_each_member's_sign": {"agree": 2, "disagree": 0}, "on_each_pair's_order": {"agree": 1, "disagree": 0}}, "RPBE against r²SCAN+rVV10": {"on_each_member's_sign": {"agree": 2, "disagree": 0}, "on_each_pair's_order": {"agree": 1, "disagree": 0}, "mean_difference": -0.015, "mean_absolute_difference_as_percent_of_the_mean_size": 2.5, "mean_absolute_difference_in_changes_between_members_as_percent_of_their_mean_size": 4.3}, "rev-vdW-DF2 against r²SCAN+rVV10": {"on_each_member's_sign": {"agree": 2, "disagree": 0}, "on_each_pair's_order": {"agree": 1, "disagree": 0}, "mean_difference": -0.015, "mean_absolute_difference_as_percent_of_the_mean_size": 2.5, "mean_absolute_difference_in_changes_between_members_as_percent_of_their_mean_size": 4.3}, "HSE06 against r²SCAN+rVV10": {"on_each_member's_sign": {"agree": 2, "disagree": 0}, "on_each_pair's_order": {"agree": 1, "disagree": 0}, "mean_difference": 0.01, "mean_absolute_difference_as_percent_of_the_mean_size": 1.7, "mean_absolute_difference_in_changes_between_members_as_percent_of_their_mean_size": 0.0}}}, {"quantity": "the energy to take off H₂O(g), in eV", "methods_and_checks": ["r²SCAN+rVV10. Each value is one local removal from the lowest structure that a search found, with ligands from within 5 Å. What stays behind was only relaxed, so a value is an upper bound, and can jump by several eV between members with the atom that was within reach and how well its hole heals. All the methods share those structures, so their agreement doesn't make such a jump a trend in etching. None has been checked against a measurement. RPBE, rev-vdW-DF2 and HSE06 are single points on the r²SCAN+rVV10 structures and lattice, and of those only rev-vdW-DF2 has dispersion. The cell keeps the untreated lattice, so a modified layer can be strained. Energies have no zero-point, thermal or spin–orbit terms, and none is a barrier."], "members": [{"member": "F", "note": "Bonds cut: none. It had 2 of its 2 ligands already.", "r²SCAN+rVV10": 0.72, "RPBE": 0.34, "rev-vdW-DF2": 0.67, "HSE06": 0.54}, {"member": "Cl", "note": "Bonds cut: 1 Si–O and 1 O–H. It had 1 of its 2 ligands, and took 1 from other atoms.", "r²SCAN+rVV10": 1.15, "RPBE": 0.49, "rev-vdW-DF2": 1.05, "HSE06": 0.84}], "agreement": {"margin": 0.03, "all methods": {"on_each_member's_sign": {"agree": 2, "disagree": 0}, "on_each_pair's_order": {"agree": 1, "disagree": 0}}, "RPBE against r²SCAN+rVV10": {"on_each_member's_sign": {"agree": 2, "disagree": 0}, "on_each_pair's_order": {"agree": 1, "disagree": 0}, "mean_difference": -0.52, "mean_absolute_difference_as_percent_of_the_mean_size": 55.6, "mean_absolute_difference_in_changes_between_members_as_percent_of_their_mean_size": 65.1}, "rev-vdW-DF2 against r²SCAN+rVV10": {"on_each_member's_sign": {"agree": 2, "disagree": 0}, "on_each_pair's_order": {"agree": 1, "disagree": 0}, "mean_difference": -0.075, "mean_absolute_difference_as_percent_of_the_mean_size": 8.0, "mean_absolute_difference_in_changes_between_members_as_percent_of_their_mean_size": 11.6}, "HSE06 against r²SCAN+rVV10": {"on_each_member's_sign": {"agree": 2, "disagree": 0}, "on_each_pair's_order": {"agree": 1, "disagree": 0}, "mean_difference": -0.245, "mean_absolute_difference_as_percent_of_the_mean_size": 26.2, "mean_absolute_difference_in_changes_between_members_as_percent_of_their_mean_size": 30.2}}}]}